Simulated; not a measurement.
{"material": "amorphous Mg₄₉Si₄₃La₈ oxynitride with 8% N", "family": "silicate, aluminate and oxynitride glasses", "design": {"Al": 0, "Mg": 49, "Sr": 0, "La": 8, "Y": 0, "Sc": 0, "Ta": 0, "Ti": 0, "nitrogen": 8}, "nominal_atomic_percent": {"Mg": 20.3, "Si": 17.82, "La": 3.31, "O": 53.88, "N": 4.68}, "method": "One small cell of this glass, which a learned potential quenched from the melt. r²SCAN in the DFT code relaxed the atoms without spin, in a cell whose volume the potential had set, and HSE06 was run on the result. A gap lies between a cell's highest filled and lowest empty levels at Γ, so tail and defect states count. The formation energy is from the elements' crystals and O₂ and N₂ molecules, with no correction. The quench is many orders of magnitude faster than any real melt's, and the glass has no hydrogen or pores, so a deposited film may be denser or lighter. This composition may crystallise, unmix or lose nitrogen when it is really melted.", "check_against_measurements": "None of these values has been checked against measurements.", "atoms_in_the_cell": {"La": 2, "Mg": 16, "N": 4, "O": 41, "Si": 14}, "shows_crystalline_order": false, "formation_energy_ev_per_atom": -2.791, "r2scan_gap_ev": 3.415, "hse06_gap_ev": 4.321, "relaxation": {"converged": true, "steps": 8, "energy_change_ev": -0.075, "largest_force_left_ev_per_angstrom": 0.017}, "structure_from_the_learned_potential": {"cubic_cell_side_angstrom": 9.868, "positions_angstrom": {"La": [[4.135, 7.902, 5.649], [6.93, 1.711, 7.864]], "Mg": [[0.482, 4.896, 0.553], [5.846, 0.844, 4.589], [3.762, 2.61, 5.788], [8.222, 5.026, 3.306], [5.233, 8.583, 9.865], [1.081, 7.244, 6.969], [1.566, 9.039, 9.289], [0.851, 2.703, 3.764], [9.342, 0.393, 5.951], [7.584, 6.096, 0.486], [9.076, 0.414, 0.697], [5.489, 5.385, 2.7], [1.154, 2.224, 8.082], [4.058, 3.934, 8.52], [3.3, 8.551, 2.382], [7.583, 7.666, 5.468]], "N": [[0.936, 8.337, 2.761], [1.018, 1.049, 9.867], [9.339, 2.166, 6.936], [7.667, 4.344, 6.604]], "O": [[4.043, 5.779, 9.191], [4.32, 1.995, 4.044], [8.895, 5.066, 9.015], [6.39, 4.759, 4.276], [6.033, 6.532, 6.114], [3.204, 2.006, 7.641], [3.288, 8.11, 0.44], [7.285, 1.886, 5.368], [0.558, 0.848, 4.241], [4.813, 0.541, 6.26], [3.782, 4.24, 2.678], [8.629, 6.938, 3.986], [2.188, 5.843, 1.279], [6.934, 7.685, 9.172], [5.338, 9.201, 1.889], [9.126, 3.618, 4.385], [2.072, 3.466, 5.368], [7.743, 9.216, 6.939], [6.385, 8.775, 4.201], [1.926, 3.563, 9.475], [5.581, 2.399, 1.916], [4.953, 4.018, 6.533], [3.803, 6.69, 3.224], [1.52, 6.931, 8.867], [5.784, 3.285, 9.287], [9.228, 6.259, 1.635], [5.074, 0.326, 8.782], [7.087, 4.398, 1.508], [1.495, 5.323, 3.809], [6.464, 6.894, 2.055], [2.863, 9.151, 7.602], [7.685, 1.83, 0.387], [8.163, 8.804, 2.122], [0.373, 5.209, 6.523], [0.737, 3.243, 1.853], [0.627, 8.63, 5.625], [2.894, 9.243, 4.208], [2.992, 1.951, 1.689], [9.308, 8.891, 9.062], [8.678, 6.939, 7.252], [2.567, 6.206, 6.015]], "Si": [[6.608, 2.995, 0.8], [8.464, 3.001, 5.732], [1.238, 9.221, 4.178], [9.323, 7.575, 2.633], [6.573, 8.427, 2.584], [8.124, 8.226, 8.21], [1.637, 5.001, 5.458], [2.741, 5.554, 2.785], [2.826, 6.615, 9.77], [3.922, 0.522, 7.654], [6.17, 4.908, 5.887], [1.65, 2.38, 0.782], [4.147, 2.596, 2.586], [8.836, 5.267, 7.431]]}}, "structure_relaxed_by_dft": {"cubic_cell_side_angstrom": 9.868, "positions_angstrom": {"La": [[4.135, 7.916, 5.658], [6.896, 1.75, 7.857]], "Mg": [[0.49, 4.887, 0.566], [5.841, 0.873, 4.565], [3.763, 2.614, 5.799], [8.197, 5.011, 3.295], [5.232, 8.618, 0.012], [1.062, 7.227, 6.962], [1.567, 9.055, 9.287], [0.842, 2.694, 3.768], [9.359, 0.385, 5.959], [7.578, 6.104, 0.488], [9.074, 0.418, 0.686], [5.474, 5.4, 2.718], [1.152, 2.23, 8.089], [4.029, 3.925, 8.569], [3.268, 8.553, 2.371], [7.56, 7.649, 5.472]], "N": [[0.94, 8.32, 2.769], [1.032, 1.054, 0.01], [9.356, 2.169, 6.919], [7.679, 4.344, 6.584]], "O": [[4.006, 5.794, 9.153], [4.288, 2.01, 4.05], [8.928, 5.031, 9.008], [6.366, 4.741, 4.276], [6.009, 6.516, 6.123], [3.201, 2.003, 7.645], [3.294, 8.117, 0.433], [7.289, 1.888, 5.362], [0.562, 0.833, 4.238], [4.824, 0.567, 6.262], [3.784, 4.245, 2.639], [8.619, 6.917, 4.006], [2.176, 5.851, 1.263], [6.925, 7.696, 9.164], [5.356, 9.22, 1.888], [9.112, 3.608, 4.36], [2.062, 3.462, 5.384], [7.728, 9.196, 6.915], [6.367, 8.767, 4.207], [1.971, 3.554, 9.483], [5.62, 2.397, 1.963], [4.982, 3.981, 6.555], [3.81, 6.692, 3.192], [1.512, 6.974, 8.863], [5.762, 3.294, 9.331], [9.217, 6.251, 1.645], [5.053, 0.338, 8.794], [7.111, 4.398, 1.507], [1.514, 5.323, 3.807], [6.458, 6.891, 2.063], [2.878, 9.153, 7.593], [7.695, 1.849, 0.381], [8.163, 8.794, 2.145], [0.392, 5.224, 6.52], [0.766, 3.243, 1.852], [0.647, 8.624, 5.634], [2.899, 9.24, 4.206], [3.016, 1.927, 1.678], [9.291, 8.904, 9.037], [8.673, 6.928, 7.254], [2.578, 6.207, 6.017]], "Si": [[6.616, 2.994, 0.817], [8.477, 2.989, 5.721], [1.244, 9.211, 4.181], [9.327, 7.555, 2.659], [6.568, 8.423, 2.591], [8.109, 8.227, 8.192], [1.651, 5.005, 5.447], [2.736, 5.562, 2.766], [2.817, 6.636, 9.759], [3.925, 0.528, 7.65], [6.169, 4.896, 5.887], [1.675, 2.377, 0.785], [4.156, 2.599, 2.583], [8.846, 5.255, 7.424]]}}, "run_times": ["a learned potential's quench at 7 K/ps in LAMMPS, 4 melts to a run, 4 runs (398 to 401 atoms): 3,620 to 4,806 s each on 4 vCPUs (AMD EPYC, Intel Xeon).", "a learned potential's quench of 6 small cells in LAMMPS (82 atoms): 307 s on 4 vCPUs (AMD EPYC).", "r²SCAN relaxation, 6 runs (77 to 82 atoms): 19 to 91 s each on 16 vCPUs (AMD EPYC).", "r²SCAN single point, 6 runs (77 to 82 atoms): 5 to 11 s each on 16 vCPUs (AMD EPYC, Intel Xeon).", "HSE06 single point, 6 runs (77 to 82 atoms): 11 to 69 s each on 16 vCPUs (AMD EPYC, Intel Xeon)."]}